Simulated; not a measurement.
{"material": "amorphous La₅₂Si₄₈ oxynitride with 32% N", "family": "silicate, aluminate and oxynitride glasses", "design": {"Al": 0, "Mg": 0, "Sr": 0, "La": 52, "Y": 0, "Sc": 0, "Ta": 0, "Ti": 0, "nitrogen": 32}, "nominal_atomic_percent": {"La": 20.8, "Si": 19.2, "O": 40.8, "N": 19.2}, "method": "One small cell of this glass, which a learned potential quenched from the melt. r²SCAN in the DFT code relaxed the atoms without spin, in a cell whose volume the potential had set, and HSE06 was run on the result. A gap lies between a cell's highest filled and lowest empty levels at Γ, so tail and defect states count. The formation energy is from the elements' crystals and O₂ and N₂ molecules, with no correction. The quench is many orders of magnitude faster than any real melt's, and the glass has no hydrogen or pores, so a deposited film may be denser or lighter. This composition may crystallise, unmix or lose nitrogen when it is really melted.", "check_against_measurements": "None of these values has been checked against measurements.", "atoms_in_the_cell": {"La": 17, "N": 15, "O": 33, "Si": 15}, "shows_crystalline_order": false, "formation_energy_ev_per_atom": -2.736, "r2scan_gap_ev": 3.32, "hse06_gap_ev": 4.289, "relaxation": {"converged": true, "steps": 8, "energy_change_ev": -0.151, "largest_force_left_ev_per_angstrom": 0.031}, "structure_from_the_learned_potential": {"cubic_cell_side_angstrom": 10.558, "positions_angstrom": {"La": [[3.367, 7.988, 6.213], [2.464, 6.818, 2.868], [0.74, 4.126, 6.361], [5.39, 0.375, 4.453], [9.369, 1.074, 10.132], [7.037, 3.728, 1.58], [3.882, 3.736, 3.637], [5.02, 4.427, 7.402], [10.377, 8.036, 7.792], [6.598, 8.373, 1.468], [0.318, 3.174, 2.831], [2.434, 9.428, 10.234], [9.134, 7.508, 4.289], [2.374, 2.566, 9.936], [9.193, 0.701, 6.148], [1.486, 10.316, 3.875], [5.541, 0.84, 8.845]], "N": [[7.561, 1.757, 4.367], [6.3, 5.932, 0.254], [2.421, 2.074, 2.209], [6.309, 8.99, 7.824], [9.011, 5.305, 10.495], [6.753, 6.533, 6.006], [9.059, 7.63, 1.715], [6.425, 4.436, 3.987], [1.055, 4.986, 8.937], [0.655, 6.325, 1.4], [8.264, 8.981, 5.766], [9.561, 6.062, 6.438], [7.727, 3.774, 6.397], [1.735, 8.103, 4.702], [7.395, 5.077, 8.33]], "O": [[3.228, 10.482, 8.145], [0.132, 2.358, 5.026], [7.123, 10.222, 2.788], [8.048, 7.543, 9.343], [1.774, 4.63, 4.052], [0.185, 8.484, 10.129], [1.88, 2.171, 7.455], [0.137, 3.246, 0.282], [9.617, 0.058, 3.683], [8.983, 9.817, 8.431], [5.331, 2.67, 5.614], [2.93, 5.527, 7.126], [9.058, 4.882, 2.59], [4.434, 6.183, 4.522], [1.032, 0.698, 10.036], [3.758, 5.63, 9.581], [0.863, 10.287, 6.798], [3.092, 0.452, 5.601], [7.346, 2.87, 9.834], [8.659, 1.75, 1.841], [7.671, 1.637, 7.802], [5.446, 8.799, 5.354], [5.139, 2.012, 2.414], [7.152, 9.972, 10.218], [2.198, 7.568, 8.483], [3.991, 0.78, 0.277], [4.157, 7.522, 0.911], [6.822, 7.069, 3.383], [9.553, 3.377, 8.522], [4.151, 4.947, 1.606], [3.819, 10.298, 2.744], [4.459, 2.831, 8.74], [1.205, 8.919, 1.873]], "Si": [[8.255, 0.796, 3.131], [2.394, 5.942, 8.651], [7.605, 5.983, 9.744], [4.607, 6.004, 0.438], [2.243, 0.639, 7.014], [10.258, 4.362, 9.725], [6.762, 8.383, 6.283], [8.001, 5.479, 6.714], [0.092, 7.967, 1.107], [3.815, 1.149, 1.883], [7.587, 9.077, 8.895], [9.55, 5.955, 1.468], [7.875, 3.261, 8.243], [6.865, 3.153, 5.046], [6.081, 6.064, 4.424]]}}, "structure_relaxed_by_dft": {"cubic_cell_side_angstrom": 10.558, "positions_angstrom": {"La": [[3.408, 8.016, 6.248], [2.478, 6.81, 2.914], [0.762, 4.168, 6.354], [5.392, 0.373, 4.434], [9.32, 1.091, 10.116], [6.977, 3.724, 1.574], [3.866, 3.724, 3.635], [5.033, 4.416, 7.377], [10.37, 8.021, 7.761], [6.602, 8.384, 1.5], [0.293, 3.162, 2.845], [2.411, 9.404, 10.242], [9.106, 7.426, 4.295], [2.341, 2.545, 9.892], [9.215, 0.728, 6.155], [1.503, 10.302, 3.879], [5.534, 0.83, 8.858]], "N": [[7.553, 1.749, 4.384], [6.328, 5.984, 0.265], [2.412, 2.07, 2.255], [6.316, 9.037, 7.793], [9.039, 5.338, 10.459], [6.771, 6.549, 5.995], [9.029, 7.632, 1.673], [6.399, 4.431, 4.005], [1.093, 4.99, 8.967], [0.629, 6.282, 1.502], [8.318, 8.958, 5.765], [9.557, 6.047, 6.46], [7.638, 3.774, 6.435], [1.754, 8.093, 4.752], [7.374, 5.085, 8.342]], "O": [[3.235, 10.475, 8.159], [0.082, 2.423, 5.075], [7.159, 10.227, 2.795], [8.061, 7.546, 9.272], [1.743, 4.619, 4.06], [0.225, 8.389, 10.132], [1.916, 2.157, 7.428], [0.134, 3.237, 0.255], [9.664, 0.143, 3.659], [8.993, 9.811, 8.432], [5.309, 2.628, 5.585], [2.944, 5.534, 7.135], [8.989, 4.876, 2.564], [4.412, 6.173, 4.554], [1.005, 0.679, 9.998], [3.787, 5.647, 9.579], [0.881, 10.279, 6.785], [3.112, 0.409, 5.602], [7.338, 2.897, 9.865], [8.625, 1.769, 1.832], [7.71, 1.637, 7.862], [5.483, 8.805, 5.327], [5.137, 2.016, 2.375], [7.147, 9.959, 10.202], [2.23, 7.57, 8.489], [3.956, 0.793, 0.262], [4.153, 7.531, 0.898], [6.76, 7.062, 3.373], [9.556, 3.414, 8.504], [4.223, 4.948, 1.587], [3.823, 10.298, 2.707], [4.486, 2.825, 8.731], [1.202, 8.898, 1.869]], "Si": [[8.267, 0.819, 3.133], [2.423, 5.948, 8.657], [7.616, 6.007, 9.737], [4.632, 6.029, 0.432], [2.26, 0.616, 7.014], [10.272, 4.376, 9.719], [6.79, 8.393, 6.266], [7.986, 5.481, 6.729], [0.102, 7.92, 1.124], [3.798, 1.165, 1.868], [7.588, 9.084, 8.878], [9.512, 5.948, 1.465], [7.867, 3.285, 8.266], [6.841, 3.143, 5.046], [6.058, 6.059, 4.439]]}}, "run_times": ["a learned potential's quench at 7 K/ps in LAMMPS, 4 melts to a run, 4 runs (400 atoms): 4,205 to 4,243 s each on 4 vCPUs (AMD EPYC).", "a learned potential's quench of 6 small cells in LAMMPS (80 atoms): 238 s on 4 vCPUs (AMD EPYC).", "r²SCAN relaxation, 6 runs (80 atoms): 36 to 83 s each on 16 vCPUs (AMD EPYC, Intel Xeon).", "r²SCAN single point, 6 runs (80 atoms): 7 to 17 s each on 16 vCPUs (AMD EPYC, Intel Xeon).", "HSE06 single point, 6 runs (80 atoms): 14 to 56 s each on 16 vCPUs (AMD EPYC, Intel Xeon)."]}